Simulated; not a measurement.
{"property": "local vibrational modes of a defect", "host": "silicon", "formula": "Si", "defect": "Pt on a site of Si paired with an interstitial H", "symbol": "Pt_Si–H_i", "charge": "+1", "space_group_of_the_host": "Fd-3m", "series": ["Local modes of an interstitial H paired with another defect, in silicon", "Local modes of Pt_Si–H_i in silicon, by charge", "Local modes of Pt_Si–H_i(+1) across hosts"], "method": "Every value is calculated by DFT, and not measured, in the plane-wave PAW program VASP 6.6.1, and is in the meta-GGA r²SCAN unless it's under another method's name. The cell has 216 sites, on the lattice of r²SCAN in our DFT code, with one mean-value k-point, a cutoff of 500 eV and the PAW files H_GW, Pt_sv_GW and Si. Its charge has a uniform background, and its forces no correction for that. Each run began with a rough one in PBEsol, from neutral atoms, whose mismatch in charge can set off a BRMIX warning there. The form and spin that it starts from were the lowest at this charge in HSE06, in a search of many sites, shapes and spins in our DFT code, on an earlier build, in which this charge is stable for some Fermi levels. That leaves out states whose carrier spreads into the host's bands. Such a search misses a lower form in about 4% of cases. r²SCAN relaxed that start, and moved the light atom (H#1) by ±0.02 Å along three axes. The other force constants began as the perfect supercell's in r²SCAN, with guessed springs for new bonds. Those that a local mode needs were then calculated, by further moves along it, until at least 95% of it lay along calculated moves. That analysis is by our own code. To compare methods, the GGAs PBEsol and RPBE were each set to relax the defect in that cell, and to move it there along the highest of those modes, up to three (only the highest of a degenerate set), allowing for a small change in their shape. All keep that one lattice. Each method's own would change its values. A stretch's anharmonic levels solve Schrödinger's equation on r²SCAN's curve along that mode alone. That leaves out its coupling to bends, rotation and the neighbours' own motion, which matters most for H between two atoms or in a strong hydrogen bond. There is no dispersion term, spin–orbit coupling, temperature or zero-point expansion of the lattice.", "lab_check": "For modes of H, r²SCAN passed a check against 43 measured lines, mostly stretches, in Si, Ge, III–V and II–VI compounds and oxides. Taking the anharmonic fundamental where one is given, it was 3.3% off on average and 12% at worst, and its changes between defects in one host were 15% off, with the right sign in all 61 that were over 3%. Ten of those stretches have only a harmonic value, which was 5% too high on average. With the same anharmonic shifts, HSE06 was about 4% off (mostly too high), PBEsol 6% (mostly too low) and RPBE 3%. Over both H and heavier atoms, 45 isotope shifts were 4.6% off. Most of the measured lines were read in abstracts, reviews and tables, and no mode in a gap of the host's bands was among them.", "known_error": "In four defects in silicon, a 2×2×2 k-mesh changed the local modes in this cell by at most 1.3%. But it changed the two of H beside Pt by 6% and 25%, and H beside Ag didn't converge on it, so a defect with a deep level and a soft bond can be much further off. Harder PAW files at 950 eV changed 115 defects' modes by 0.5% on average and 7% at most. Moving every atom changed three defects' by at most 0.2%. A mode near a band's edge can count as local in one cell and not in another, and one can be missed if it's weakly localised, above all in a gap, or if it lies mostly on a displaced neighbour. Under 1,000 cm⁻¹ HSE06's values, which come from its forces, are now and then rough. ", "definitions": "A local mode here lies outside the perfect crystal's phonon bands (over 1% above their top, or in a gap and 2.5% clear of them), and has at least 30% of its kinetic energy on the light atoms and their neighbours. The defect's other atoms may have modes of their own, which are given apart, and only where they were calculated and lie over 2% above the bands. The point group is that of the atoms within about 3 Å of the defect, to 0.05 Å. Modes that it makes degenerate are given as one, at their mean, since the cell's shape and its k-points can split them, and can lower the point group too. Wavenumbers are harmonic unless they're called anharmonic, and are for each element's commonest isotope. Whether a mode shows in infrared absorption or Raman scattering isn't calculated. A light atom's force constants and own wavenumbers are with every other atom held, along its three principal axes, and aren't lines of a spectrum. Its quartiles are those of the wavenumbers among which its kinetic energy along that axis is shared once all atoms move. Inside the host's bands these are rough, since they rest mostly on the perfect crystal's force constants, and are no sharp lines. A small v is a vacancy.", "notes": ["In the search r²SCAN preferred a somewhat different structure, so in r²SCAN this one may be metastable.", "In a cell of 64 sites with one k-point the highest compared wavenumber moved by -7%, so the methods aren't compared there, and HSE06 wasn't run.", "Its values may then still depend on the cell's size and the k-points."], "structure_in_r²SCAN": {"shape": "One Pt lies on a 4-fold site of Si, with 1 H at 1.68 Å and 4 Si at 2.34 to 2.41 Å. One H lies between the sites, with 1 Pt at 1.68 Å and 1 Si at 1.77 Å. Those two atoms are 1.68 Å apart.", "point_group": "Cs", "atoms_Å": {"H#1": "0.000 0.000 0.000", "Pt#2": "0.493 -1.131 1.135", "Si#3": "1.698 0.345 -0.341"}, "largest_force_left_eV/Å": 0.006}, "electrons_in_r²SCAN": {"net_spin_μB": 0, "least_gap_within_one_spin_at_the_k_point_eV": 0.6, "energies_of_other_net_spins_above_it_unrelaxed_eV": {"2 μB": 0.59}}, "top_of_the_host's_phonon_bands_in_r²SCAN": "519 cm⁻¹, from the force constants of a perfect cell of 216 sites.", "local_modes": [{"r²SCAN_wavenumber_cm⁻¹": 1769, "degeneracy": 1, "lies": "241% above the host's phonon bands", "motion": "It mainly stretches Pt#2–H#1.", "shares_of_its_kinetic_energy": {"H#1": 0.99}, "moves_for_a_longest_of_1": {"H#1": "-0.47 0.62 -0.62"}, "changes_of_bonds_with_those_moves": {"H#1–Pt#2": 0.99, "H#1–Si#3": 0.22}, "direction_of_H#1's_move": "7° from a ⟨111⟩ direction", "isotopes_in_r²SCAN": [{"change": "D in place of H at H#1", "wavenumber_cm⁻¹": 1255, "shift_cm⁻¹": -514.7, "ratio_of_H's_to_D's": 1.41}], "anharmonic_in_r²SCAN": {"fundamental_cm⁻¹": 1704, "change_from_the_harmonic_%": -3.7, "first_overtone_cm⁻¹": 3341, "fundamental_with_D_cm⁻¹": 1222, "ratio_of_H's_to_D's": 1.394, "change_in_Pt#2–H#1_in_Å_and_energy_in_eV": ["-0.344 1.248", "-0.172 0.232", "0.000 0.000", "0.172 0.139", "0.344 0.439", "0.516 0.789"], "notes": ["Of the terms that are left out, the neighbours' giving way to its mean pull would by itself lower it by roughly 2%."]}, "by_method_cm⁻¹": {"r²SCAN": 1769, "PBEsol": 1739, "RPBE": 1697}, "methods'_range_as_%_of_their_mean": 4.2}, {"r²SCAN_wavenumber_cm⁻¹": 911, "degeneracy": 1, "lies": "75% above the host's phonon bands", "motion": "It mainly stretches Si#3–H#1.", "shares_of_its_kinetic_energy": {"H#1": 0.95, "Si#3": 0.04}, "moves_for_a_longest_of_1": {"H#1": "-0.88 -0.34 0.34"}, "changes_of_bonds_with_those_moves": {"H#1–Pt#2": -0.2, "H#1–Si#3": 1.01}, "direction_of_H#1's_move": "26° from a ⟨111⟩ direction", "isotopes_in_r²SCAN": [{"change": "D in place of H at H#1", "wavenumber_cm⁻¹": 663, "shift_cm⁻¹": -247.3, "ratio_of_H's_to_D's": 1.373}, {"change": "³⁰Si in place of ²⁸Si at Si#3", "wavenumber_cm⁻¹": 909, "shift_cm⁻¹": -1.2}], "by_method_cm⁻¹": {"r²SCAN": 911, "PBEsol": 787, "RPBE": 864}, "methods'_range_as_%_of_their_mean": 14.5}], "light_atoms_in_r²SCAN": [{"atom": "H#1", "neighbours_Å": {"Pt#2": 1.677, "Si#3": 1.766}, "angle_between_them_°": 89, "harmonic_zero_point_energy_saved_by_D_meV": 55}], "bonds_by_method_Å": {"H#1–Pt#2": {"r²SCAN": 1.677, "PBEsol": 1.679, "RPBE": 1.691}}, "host_crystal": {"primitive_cell_Å": ["0.0000 2.7221 -2.7221", "-2.7221 -2.7221 0.0000", "0.0000 2.7221 2.7221"], "supercell_matrices": {"216 sites": [[-3, -6, -3], [-3, 0, 3], [-3, 0, -3]]}}, "run_times": ["r²SCAN relaxation, force constants and local modes, in VASP, in the main cell (217 atoms): 4,705 s on 32 vCPUs (AMD EPYC).", "r²SCAN relaxation and displacements, in VASP, in the small cell (65 atoms): 375 s on 16 vCPUs (AMD EPYC).", "PBEsol relaxation and displacements, in VASP, in the main cell (217 atoms): 1,267 s on 32 vCPUs (AMD EPYC).", "RPBE relaxation and displacements, in VASP, in the main cell (217 atoms): 1,114 s on 32 vCPUs (AMD EPYC).", "r²SCAN single point at another spin, in VASP, in the main cell (217 atoms): 526 s on 32 vCPUs (Intel Xeon)."]}